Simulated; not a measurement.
{"property": "nucleation of a metal on a surface: a small cluster, flat against heaped", "metal": "Ta", "atoms": 5, "substrate": "bare rutile TiO₂(110)", "series": ["Ta clusters on bare rutile TiO₂(110), by the number of atoms", "Clusters of 5 atoms on bare rutile TiO₂(110), by the metal", "Clusters of 5 Ta atoms, by the substrate"], "slab": "The slab was cut from the bulk crystal, with 3 trilayers, of which the lowest is held. Its back has split water, which stands in for the crystal below. Its cell has 126 atoms. Binding on this face swings with the number of layers. The slab's highest filled level lies in its lower half, about 0.3 eV inside the upper half's gap.", "method": "Plane-wave PAW DFT, with a dipole correction, a 2×2 k-mesh and 0.03 eV of Gaussian smearing, from which the energies are extrapolated to none. r²SCAN+rVV10 (cutoff 570 eV) chose the structures. PBEsol (510 eV) and rev-vdW-DF2 (510 eV) relaxed those again wherever they give a value, with no wider search. All are on r²SCAN+rVV10's lattice. In the DFT code each final energy had a search for lower electronic states with collinear spins, which doesn't try every magnetic order. There is no spin–orbit, zero-point or thermal term, and no vibrations were calculated. The free atom is in each method's lowest state, which needn't be the real atom's.", "search": "The learned potentials PET-MAD-S v1.6.0 and PET-OMat-S v1.0.0 (with D3) and a third one relaxed 490 random, grown and altered starts, and any that split or came within 4.3 Å of its periodic image was dropped. r²SCAN+rVV10 at 450 eV on a 1×1 k-mesh shifted off Γ began to relax 17 of their low structures, and went on with 8, of which 4 had the full settings. A potential also chose some of the relaxations' steps, but every structure here ends on DFT's own forces (at most 0.06 eV/Å, or 0.08 in the other relaxed methods).", "definitions": "A cluster is heaped if an atom sits on top of others, or stands over 1.2 Å above one and clearly further from the slab, so an upright one counts. Any other is called flat, and can be tilted, puckered or even three-dimensional. Either may be a saddle. One under which a bond of the slab has parted counts apart, as reacted. Reactions, alloying and defects weren't searched for. But for their difference, the energies are of the lower of flat and heaped, and a positive binding is a gain.", "known_errors": "This method missed our own marks against measurements. In r²SCAN+rVV10, dimers' binding on metals had a median error of 47% (0.09 eV; always guessing the measured median gives 34%), too strong in 6 of 14, with the right sign in 10 of 11 changes over 0.1 eV. Lone atoms' binding, nearly all on metals, had a median error of 26% (0.53 eV; always guessing the measured median gives 15%), too strong in 21 of 26, with the right sign in 48 of 62 changes over 0.1 eV. Whether the flat cluster of six is the lower gave the observed wetting in 50 of 59 pairs, and wrongly said 'wets' in 9 and 'does not wet' in 0, while guessing that metals alone are wetted gets 50. No nitride, silica or passivated face was among these. A search of twice the effort from another seed, on 25 random pairs of this sort, ended over 0.1 eV lower for 8 of 129 structures and as much higher for 1 (by at most 1.2 eV, or 11% of that one's binding against free atoms). It found 6 forms that the first hadn't, and missed 3. With a denser mesh (and a metal one layer thicker) or a wider sheet, the binding per atom of 12 clusters of four against free atoms moved by at most 0.09 eV (2%). Heaped less flat moved by at most 0.11 eV (10% of its mean size), but for one case whose new search missed the lowest heap, by 2.0 eV.", "doubts": ["Some of these results are doubtful; see the notes after them."], "energies_eV": {"heaped less flat, for the whole cluster (positive if flat is lower)": {"r²SCAN+rVV10": -1.58, "PBEsol": -1.48, "rev-vdW-DF2": -1.55}, "binding per atom, against lone adatoms": {"r²SCAN+rVV10": 1.29}, "binding of the last atom, against a lone adatom": {"r²SCAN+rVV10": 1.53}, "energy per atom over the bulk metal": {"r²SCAN+rVV10": 1.51, "PBEsol": 1.48, "rev-vdW-DF2": 1.42}, "binding per atom, against free atoms": {"r²SCAN+rVV10": 6.79, "PBEsol": 7.45, "rev-vdW-DF2": 6.84}, "binding against two clusters, of 3 and 2 atoms": {"r²SCAN+rVV10": 2.47, "PBEsol": 2.31, "rev-vdW-DF2": 2.26}}, "agreement_on_the_sign": {"heaped less flat, for the whole cluster (positive if flat is lower)": "all 3 methods agree"}, "reacted_over_the_lowest_intact_in_r²SCAN+rVV10_eV": -1.04, "structures_in_r²SCAN+rVV10": {"surface_cell_ang": [[10.97, 0.0], [3.31, 10.46]], "flat": {"shape": "planar", "raised_atoms": 0, "distances_between_neighbours_ang": [2.55, 2.71, 2.71, 2.72, 2.8, 3.3, 3.47], "each_atom's_nearest_in_the_slab_ang": ["O 2.03, O 2.19, O 2.19", "O 2.02, O 2.18, O 2.25", "O 2.09, O 2.14", "O 1.98, O 2.09", "O 2.01, O 2.05, O 2.15"], "heights_over_the_clean_slab's_highest_atom_but_H_ang": [0.66, 0.69, 0.75, 1.02, 0.61], "largest_move_of_a_slab_atom_but_H_ang": 0.52, "bader_charge_e": 4.5, "atoms'_Hirshfeld_moments_muB": [0.0, 0.4, 0.1, 0.8, 0.6], "moment_of_the_cell_muB": -0.5, "work_function_eV": 3.84, "binding_within_the_cluster_lifted_off_and_frozen_eV": 14.63, "binding_of_that_frozen_cluster_to_the_slab_eV": 17.75, "distance_to_its_periodic_image_ang": 5.7, "atoms_from_its_middle_ang": ["Ta 0.29 -1.80 -0.09", "Ta 2.44 -0.13 -0.06", "Ta -0.95 0.60 0.01", "Ta -2.90 -1.02 0.27", "Ta 1.12 2.35 -0.14"], "nearest_slab_atoms_ang": ["O -3.34 0.75 -0.48", "O 1.10 2.17 -2.14", "O 2.63 0.01 -2.06", "O 0.22 -1.77 -2.11", "O 1.21 4.33 -0.66", "O -3.85 -1.57 -1.50", "O -1.31 0.42 -2.04", "O -0.94 2.63 -0.68", "O 2.35 -2.21 -0.69", "O 0.10 -3.90 -0.68", "O 4.58 -0.58 -0.58", "Ti -1.75 -1.57 -2.00", "Ti 0.67 0.20 -2.04", "Ti 3.13 2.00 -2.06", "Ti -0.16 3.78 -2.20", "Ti 3.88 -1.67 -1.98", "Ti 1.43 -3.41 -2.16", "Ti -2.59 1.92 -2.05", "Ti -4.97 0.18 -1.80", "O 3.54 3.86 -1.80", "O -2.27 -3.51 -1.81"]}, "heaped": {"shape": "three-dimensional", "raised_atoms": 1, "distances_between_neighbours_ang": [2.71, 2.73, 2.73, 2.76, 2.76, 2.78, 2.78, 2.82], "each_atom's_nearest_in_the_slab_ang": ["O 2.03, O 2.15, O 2.32", "O 2.03, O 2.15, O 2.31", "O 2.04, O 2.14, O 2.22", "O 2.04, O 2.14, O 2.22", "O 3.90"], "heights_over_the_clean_slab's_highest_atom_but_H_ang": [0.68, 0.68, 0.71, 0.71, 2.67], "largest_move_of_a_slab_atom_but_H_ang": 0.36, "bader_charge_e": 3.8, "atoms'_Hirshfeld_moments_muB": [-0.1, -0.1, 0.5, 0.5, 1.0], "moment_of_the_cell_muB": 3.7, "work_function_eV": 3.15, "binding_within_the_cluster_lifted_off_and_frozen_eV": 19.24, "binding_of_that_frozen_cluster_to_the_slab_eV": 14.72, "distance_to_its_periodic_image_ang": 7.2, "atoms_from_its_middle_ang": ["Ta 0.30 1.90 -0.41", "Ta 1.90 -0.28 -0.41", "Ta -1.93 0.34 -0.38", "Ta -0.26 -1.94 -0.38", "Ta -0.02 -0.01 1.58"], "nearest_slab_atoms_ang": ["O 0.48 1.99 -2.43", "O 2.04 -0.14 -2.43", "O -1.97 0.19 -2.41", "O -0.42 -1.94 -2.42", "O -1.71 2.36 -1.02", "O 1.74 -2.34 -1.02", "O -4.02 0.79 -0.97", "O -0.46 -4.07 -0.97", "O 4.10 -0.72 -1.02", "O 0.55 4.12 -1.02", "Ti 0.03 0.02 -2.37", "Ti -3.16 1.85 -2.48", "Ti 0.81 -3.57 -2.47", "Ti 3.28 -1.74 -2.48", "Ti -0.67 3.66 -2.48", "Ti 2.55 1.86 -2.42", "Ti -2.46 -1.80 -2.46"]}, "reacted": {"shape": "three-dimensional", "distances_between_neighbours_ang": [2.67, 2.68, 2.76, 2.87, 2.88, 2.92, 3.01, 3.02], "each_atom's_nearest_in_the_slab_ang": ["O 2.03, O 2.04, O 2.05", "O 2.05, O 2.12, O 2.22", "O 2.06, O 2.12, O 2.22", "O 2.03, O 2.04, O 2.05", "O 1.98"], "heights_over_the_clean_slab's_highest_atom_but_H_ang": [0.65, 0.7, 0.71, 0.66, 2.67], "slab_bonds_parted": {"O–Ti": 2}, "largest_move_of_a_slab_atom_but_H_ang": 2.58, "bader_charge_e": 4.62, "atoms'_Hirshfeld_moments_muB": [0.0, 0.2, 0.2, 0.0, 0.7], "moment_of_the_cell_muB": -1.6, "work_function_eV": 3.21, "distance_to_its_periodic_image_ang": 7.0, "atoms_from_its_middle_ang": ["Ta 0.29 2.07 -0.43", "Ta 1.93 -0.30 -0.38", "Ta -0.29 -1.93 -0.37", "Ta -2.06 0.34 -0.42", "Ta 0.12 -0.17 1.59"], "nearest_slab_atoms_ang": ["O -0.99 1.35 0.99", "O 0.51 2.01 -2.44", "O -2.06 0.12 -2.44", "O 0.55 4.03 -0.95", "O -4.01 0.66 -0.94", "O 1.99 -0.15 -2.42", "O -0.46 -1.94 -2.42", "O 1.70 -2.32 -0.99", "O -0.50 -4.05 -0.97", "O 4.02 -0.77 -0.98", "Ti -0.03 0.06 -2.30", "Ti -3.26 1.72 -2.59", "Ti -0.66 3.64 -2.59", "Ti 0.75 -3.61 -2.45", "Ti 3.23 -1.80 -2.45", "Ti -2.47 -1.87 -2.46", "Ti 2.53 1.81 -2.46"]}}, "lone_adatom": {"binding_against_the_free_atom_eV": {"r²SCAN+rVV10": 5.5}, "in_r²SCAN+rVV10": {"each_atom's_nearest_in_the_slab_ang": ["O 1.80, O 1.92, O 1.99"], "heights_over_the_clean_slab's_highest_atom_but_H_ang": [0.52], "largest_move_of_a_slab_atom_but_H_ang": 0.69, "bader_charge_e": 1.72, "atoms'_Hirshfeld_moments_muB": [0.9], "moment_of_the_cell_muB": 2.5, "work_function_eV": 4.43}}, "free_atom's_unpaired_electrons": {"r²SCAN+rVV10": 3.0, "PBEsol": 3.0, "rev-vdW-DF2": 3.0, "HSE06+D3(BJ)": 3.0}, "bulk_metal_cohesive_energy_eV": {"r²SCAN+rVV10": 8.3, "PBEsol": 8.93, "rev-vdW-DF2": 8.26}, "clean_slab_in_r²SCAN+rVV10": {"band_edges_from_the_vacuum_on_a_2x2_mesh_through_Gamma_eV": [-7.53, -5.3]}, "other_runs": "Those of the lone adatom, the clean slab and the other references are in this pair's record of two atoms, and each smaller cluster's in its own.", "notes_on_the_results": {"doubts": ["With 1, 2, 3, 4 and 5 Ta a reacted structure lies lower in r²SCAN+rVV10, so the intact ones that the energies use are only metastable.", "The program questioned the state or energy of the lone adatom in HSE06+D3(BJ) (excitonic_instability, misaligned_moment), the flat cluster of 4 in HSE06+D3(BJ) (excitonic_instability) and the heaped cluster of 4 in HSE06+D3(BJ) (excitonic_instability)."]}, "run_times": ["relaxations with a learned potential, and not DFT, 5 runs (131 atoms): 2 to 35 s each on one shared H100.", "search for a cluster's structures on the learned potential PET-MAD-S v1.6.0 (131 atoms): 852 s on 8 vCPUs (Intel Xeon).", "search for a cluster's structures on the learned potential PET-OMat-S v1.0.0 (131 atoms): 732 s on 8 vCPUs (Intel Xeon).", "r²SCAN+rVV10 points of a first look at a cluster, in the DFT code, 9 runs (131 atoms): 394 to 1,739 s each on 8 vCPUs (AMD EPYC, AMD EPYC 9755, Intel Xeon).", "r²SCAN+rVV10 points of a first look at a cluster (first steps chosen on PET-OMat-S v1.0.0, corrected to them), in the DFT code, 5 runs (131 atoms): 541 to 1,823 s each on 8 vCPUs (AMD EPYC, AMD EPYC 9755, Intel Xeon).", "r²SCAN+rVV10 points of a first look at a cluster (first steps chosen on PET-MAD-S v1.6.0, corrected to them), in the DFT code, 3 runs (131 atoms): 450 to 1,409 s each on 8 vCPUs (AMD EPYC, Intel Xeon).", "r²SCAN+rVV10 points that relax a cluster (first steps chosen on PET-MAD-S v1.6.0, corrected to them), in the DFT code, 3 runs (131 atoms): 491 to 1,933 s each on 8 vCPUs (Intel Xeon).", "r²SCAN+rVV10 points that relax a cluster (first steps chosen on PET-OMat-S v1.0.0, corrected to them), in the DFT code, 2 runs (131 atoms): 789 to 876 s each on 8 vCPUs (Intel Xeon).", "r²SCAN+rVV10 points that relax a cluster, in the DFT code, 3 runs (131 atoms): 1,099 to 3,301 s each on 8 vCPUs (Intel Xeon).", "r²SCAN+rVV10 points that relax a cluster, with the search for lower states (first steps chosen on PET-MAD-S v1.6.0, corrected to them), in the DFT code, 2 runs (131 atoms): 1,785 to 3,804 s each on 16 vCPUs (Intel Xeon).", "r²SCAN+rVV10 points that relax a cluster, with the search for lower states, in the DFT code (131 atoms): 5,512 s on 16 vCPUs (Intel Xeon).", "r²SCAN+rVV10 points that relax a cluster, with the search for lower states (first steps chosen on PET-OMat-S v1.0.0, corrected to them), in the DFT code (131 atoms): 1,823 s on 16 vCPUs (Intel Xeon).", "PBEsol points that relax a cluster, with the search for lower states, in the DFT code (131 atoms): 2,053 s on 16 vCPUs (Intel Xeon).", "rev-vdW-DF2 points that relax a cluster, with the search for lower states, in the DFT code (131 atoms): 2,330 s on 16 vCPUs (Intel Xeon).", "r²SCAN+rVV10 single points of a cluster lifted off its slab, with the search for lower states, in the DFT code, 2 runs (5 atoms): 561 to 1,375 s each on 8 vCPUs (AMD EPYC, Intel Xeon).", "PBEsol points that relax a cluster, with the search for lower states (first steps chosen on PET-OMat-S v1.0.0, corrected to them), in the DFT code (131 atoms): 787 s on 16 vCPUs (Intel Xeon).", "rev-vdW-DF2 points that relax a cluster, with the search for lower states (first steps chosen on PET-OMat-S v1.0.0, corrected to them), in the DFT code (131 atoms): 714 s on 16 vCPUs (Intel Xeon)."]}